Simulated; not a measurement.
{"formula": "Cs3MoS3", "space_group": "C2/m", "property": "band gap", "method": {"name": "HSE06, without phonons or spin–orbit coupling, but for the values that name the coupling", "program": "dft", "known_error": "In our tests on 150 semiconductors to which it gave 1 to 4 eV, HSE06 missed the measured gap by 0.3 eV on average, and was up to about 1 eV too narrow in ionic ones."}, "notes": ["HSE06's band edges were sought on its k-mesh, at points where the ground state's bands lie at or near their edges, and where its own levels pointed to a narrower gap. So a place that symmetry doesn't fix is usually taken from those bands, and is only rough.", "Coordinates of k are in the reciprocal axes of the conventional cell."], "structure": {"cell": {"a": 9.429, "b": 13.556, "c": 8.555, "beta": 117.02}, "sites": [["Cs", "4e", 0.25, 0.25, 0], ["Cs", "4h", 0, 0.1677, 0.5], ["Cs", "4i", 0.2684, 0, 0.3163], ["Mo", "4i", 0.3976, 0, 0.8605], ["S", "4i", 0.1576, 0, 0.8725], ["S", "8j", 0.0854, 0.3603, 0.2843]], "relaxed_in": "r²SCAN+rVV10", "starting_structure": "a guess, made by putting other elements into another crystal's structure, and relaxing or resizing it with learned potentials"}, "values": {"band_gap_eV": 1.78, "gap_type": "indirect", "valence_top_at": "zone-boundary point k = (0, 0, 0.5)", "conduction_bottom_at": "near k = (0.77, 0, −0.26)", "least_direct_gap_eV": 1.89, "least_direct_gap_at": "near k = (0.33, 0, 0.13)", "band_gap_with_spin_orbit_eV": 1.76}, "ground_state": {"method": "r²SCAN+rVV10", "program": "dft", "energy_above_hull_meV_per_atom": 0, "band_gap_eV": 1.11, "magnetic_order": "none"}, "notes_on_the_results": {"notes": ["The gap with spin–orbit coupling is HSE06's, less the 0.02 eV that the coupling takes from the gap in r²SCAN on this structure."]}, "run_times": {"this_property": ["HSE06 single point with band energies (14 atoms, 32 k-points, bands at 4 k-points): 15 s on 32 vCPUs (AMD EPYC).", "r²SCAN single point (14 atoms, 3×3×3 k-mesh): 14 s on 4 vCPUs (AMD EPYC).", "r²SCAN single point (14 atoms, 84 k-points): 10 s on 16 vCPUs (Intel Xeon).", "r²SCAN single point with band energies, 2 runs (14 atoms, 3×3×3 k-mesh): 12 s (bands at 71 k-points) and 16 s (bands at 68 k-points) on 16 vCPUs (Intel Xeon).", "r²SCAN single point with band energies (14 atoms, 3×3×3 k-mesh, bands at 11 k-points): 9 s on 4 vCPUs (AMD EPYC).", "r²SCAN+SOC single point with band energies (14 atoms, 3×3×3 k-mesh, with a search for the band edges over many further k-points): 29 s on 16 vCPUs (Intel Xeon).", "Together these used 27 vCPU-minutes.", "Of these, the runs added for a study of the band edges with spin–orbit coupling (methods run: r²SCAN, r²SCAN+SOC) used 19 vCPU-minutes.", "A calculation may also rest on runs that weren't added for it."]}}